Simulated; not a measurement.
{"material": "P4₂/n Zr₃Ge(110) on R3m MoS₂(0001)", "family": "metals on semiconductors and insulators", "design": {"substrate": "MoS2 R3m", "film": "Zr3Ge", "fit": 1}, "method": "One abrupt interface between two stoichiometric slabs in vacuum, at 0 K, with the film strained to the substrate. Indices are on the axes of each space group's standard setting. Each crystal was relaxed beforehand in r²SCAN+rVV10 in VASP. The learned potential PET-MAD ranked its faces and endings, and with D3 chose the arrangement, and but for magnetic metals and some other magnets set the film's thinning and inner displacements and each slab's far face, which DFT holds as they are. r²SCAN+rVV10 in our DFT code (PAW, 480 eV, dipole correction) relaxed up to 6 Å on each side of the interface, and the same atoms of each slab alone, for up to three pairs of endings. The values are those of the pair with the highest work of separation less the cost of its two cuts, which is the potential's less what the bare slabs gain in DFT. Band edges are those of the unstrained bulk crystals in HSE06, plus any spin–orbit shift from r²SCAN in VASP, lined up by the atoms' potentials in each slab's middle, and followed to the interface along any field there.", "check_against_measurements": {"summary": "The barriers were compared with published measurements on 249 pairs, whatever face was measured and with a pair's two barriers related by its measured gap, and were 0.45 eV off for electrons and 0.53 for holes (root mean square), with the largest misses on wide gaps. Their differences between two substrates under one metal beat predicting none, though for electrons only narrowly without the gaps of over 5 eV, but those between two metals on one substrate didn't: they were 0.44 eV off against 0.38, though 70% of those measured at 0.2 eV or more had the right sign. The works were compared with those of 62 pairs, mostly from liquid drops on ceramics or glass and then raised by 28% (the median by which the solid metals' calculated surface energies exceed their liquids' measured surface tensions), and were 0.76 J/m² too high on average, most of all on nitrides, SiC and diamond, and their differences were worse than predicting none (1.04 against 0.54 J/m²). The dipole is unchecked. Where two metals' barriers were calculated to differ by 0.65 eV or more, the measured difference was typically a third of that, so a ranking of metals is the calculation's, and may not hold in real contacts. The 25 electron barriers that were calculated at 0.6 eV or less, with 1.5 eV or more for holes, were 0.5 eV too low on average. About a fifth of the library was added after this comparison: most of its magnets, ordered alloys and semimetals, every crystal of over 24 atoms, and those with Pr, Nd or a noble gas. Eleven electron barriers with those metals, seven of them Cr's, were then 0.77 eV off, or 0.43 without Cr on BN, which was 2.2 eV too low. Three more were stopped unfinished.", "properties": {"electron barrier": {"bar": "missed, with an error in a change of substrate of 0.63 eV, against a bar of 0.40 and 1.31 for predicting no change", "least_change_taken_as_resolved": "0.65 eV"}, "hole barrier": {"bar": "missed, with an error in a change of substrate of 0.80 eV, against a bar of 0.40 and 1.71 for predicting no change", "least_change_taken_as_resolved": "0.8 eV"}}, "failed": {"a barrier's change between two metals on one substrate": "an error of 0.44 eV, against a bar of 0.40 and 0.38 for predicting no change", "work of separation": "an error in a change of 1.04 J/m², against a bar of 0.45 and 0.54 for predicting no change"}}, "known_limit": "Against measurements of liquid metals on crystals with a gap, this method's works of separation did worse than predicting no change. They are those of ideal, clean faces, and can be many times the measured ones, above all on diamond, SiC and nitrides. Our DFT code often warns that a k-mesh, which is shifted off Γ, lacks the crystal's symmetry. For 107 bulk crystals with that warning, the HSE06 gaps were within 0.1 eV of VASP's. Its effect on the slabs is untested.", "warnings": ["Only those faces of Zr₃Ge that have small cells were tried, so it may have one of lower energy.", "Nothing tests how far the two crystals would react in time, or whether this interface could be grown. Other faces, endings or oxygen contents can give very different values."], "substrate": {"formula": "MoS2", "space_group": "R3m", "lattice_lengths_A": [3.178, 3.178, 18.608], "face": "(0001)", "cells_in_the_ending": 1, "outer_planes_before_relaxing": "S, Mo at 1.6 Å", "on_the_relaxed_bare_face": "each element's outermost atom lies at a depth of 0.0 Å for S and 1.6 Å for Mo", "hse06_gap_eV": 1.41, "r2scan_rvv10_gap_without_spin_orbit_coupling_eV": 1.02, "spin_orbit_coupling_included": true, "bare_ionisation_energy_eV": 5.74, "bare_electron_affinity_eV": 4.33}, "film": {"formula": "Zr3Ge", "space_group": "P4_2/n", "lattice_lengths_A": [11.079, 11.079, 5.46], "face": "(110)", "cells_in_the_ending": 1, "outer_planes_before_relaxing": "Zr₄, Zr₄ at 0.5 Å, Zr₂ at 1.8 Å, Ge₂ at 2.3 Å", "on_the_relaxed_bare_face": "each element's outermost atom lies at a depth of 0.0 Å for Zr and 2.3 Å for Ge", "note": "The lattice lengths are the unstrained crystal's, and the bare levels the strained film's.", "bare_work_function_eV": 3.77}, "fit": "1 cell of Zr₃Ge(110) on 10 of MoS₂(0001), with [001] along [10-10], in 87.4 Å² and 184 atoms; the film is strained by +1.4% and +0.8% in the plane and −0.8% along its normal", "values": {"electron_barrier_eV": 0.59, "hole_barrier_eV": 0.82, "work_of_separation_J_per_m2": 2.58, "shortest_distance_across_A": 2.45, "interface_dipole_eV": -1.15}, "standard_errors": {}, "definitions": {"electron_barrier_eV": "The substrate's conduction edge less the Fermi level.", "hole_barrier_eV": "The Fermi level less the substrate's valence edge.", "work_of_separation_J_per_m2": "The energy to part the interface into two relaxed slabs, with the film still strained.", "shortest_distance_across_A": "The shortest distance between an atom of the substrate and one of the film.", "interface_dipole_eV": "How far joining raises the film's levels against the substrate's, from where a common vacuum level puts them."}, "search": ["the learned potential PET-MAD, with D3's dispersion, relaxed 48 placings of 3 pairs of endings, and has a work of separation of 2.85 J/m² for this one", "MoS₂ ends, before relaxing and in one cell of its face, in S, Mo at 1.6 Å", "Zr₃Ge ends, before relaxing and in one cell of its face, in Zr₄, Zr₄ at 0.5 Å, Zr₂ at 1.8 Å, Ge₂ at 2.3 Å"], "other_endings": ["in the same DFT with Zr₃Ge ending in Zr₄, Zr₂Ge₂ at 0.5 Å, Ge₂ at 1.1 Å, Zr₂ at 1.6 Å, which ranks 1.10 J/m² behind: electron barrier 0.48 eV, hole barrier 0.93 eV, dipole −1.31 eV and work of separation 1.37 J/m², with a bare work function of 3.49 eV for Zr₃Ge and Zr–S nearest across (its joined cell's furthest atom, of Ge, moved 0.25 Å)"], "bonding": "shortest distance across 2.45 Å (Zr–S, the film's atom first); contacts within 1.17 times their covalent radii and 0.7 Å of both atoms' shortest: Zr–S 27.4 per nm² at 2.45–2.62 Å", "structure": {"cell_A": [[0.0, 5.504, 0.0], [-15.888, 0.0, 0.0], [0.0, 0.0, 50.4]], "symbols": "S Mo S S Mo S S Mo S S Mo S S Mo S S Mo S S Mo S S Mo S S Mo S S Mo S S Mo S S Mo S S Mo S S Mo S S Mo S S Mo S S Mo S S Mo S S Mo S S Mo S S Mo S S Mo S S Mo S S Mo S S Mo S S Mo S S Mo S S Mo S S Mo S S Mo S S Mo S S Mo S S Mo S S Mo S S Mo S S Mo S S Mo S S Mo S S Mo S S Mo S Zr Zr Ge Ge Zr Zr Ge Ge Zr Zr Zr Zr Zr Zr Zr Zr Ge Ge Zr Zr Ge Ge Zr Zr Zr Zr Zr Zr Zr Zr Zr Zr Zr Zr Ge Ge Zr Zr Ge Ge Zr Zr Zr Zr Zr Zr Zr Zr Ge Ge Zr Zr Ge Ge Zr Zr Zr Zr Zr Zr Zr Zr Zr Zr", "substrate_atoms": 120, "positions_from_the_learned_potential_A": [[-11.12, 0.93, 6.65], [-11.12, 2.76, 8.2], [-11.12, 0.93, 9.76], [-12.71, 0.0, 12.79], [-12.71, 1.83, 14.35], [-12.71, 0.0, 15.9], [-12.71, 1.83, 19.0], [-11.12, 0.92, 20.55], [-12.71, 1.83, 22.11], [-11.12, 0.93, 25.07], [-11.13, 2.8, 26.62], [-11.14, 1.0, 28.24], [-12.71, 3.68, 6.65], [-12.71, 0.01, 8.2], [-12.71, 3.68, 9.76], [-14.3, 2.75, 12.79], [-14.3, 4.59, 14.35], [-14.3, 2.75, 15.9], [-14.3, 4.59, 19.0], [-12.71, 3.67, 20.55], [-14.3, 4.59, 22.11], [-12.71, 3.68, 25.05], [-12.68, 5.48, 26.64], [-12.65, 3.67, 28.33], [-7.95, 0.93, 6.65], [-7.95, 2.76, 8.2], [-7.95, 0.93, 9.76], [-9.53, 0.0, 12.79], [-9.53, 1.83, 14.35], [-9.53, 0.0, 15.9], [-9.53, 1.83, 19.0], [-7.94, 0.92, 20.55], [-9.53, 1.83, 22.11], [-7.93, 0.94, 25.09], [-7.95, 2.8, 26.61], [-7.91, 0.92, 28.23], [-9.53, 3.68, 6.65], [-9.54, 0.01, 8.2], [-9.53, 3.68, 9.76], [-11.12, 2.75, 12.79], [-11.12, 4.59, 14.35], [-11.12, 2.75, 15.9], [-11.12, 4.59, 19.0], [-9.53, 3.67, 20.55], [-11.12, 4.59, 22.11], [-9.52, 3.69, 25.06], [-9.55, 5.5, 26.63], [-9.6, 3.69, 28.28], [-4.77, 0.93, 6.65], [-4.77, 2.76, 8.2], [-4.77, 0.93, 9.76], [-6.36, 0.0, 12.79], [-6.36, 1.83, 14.35], [-6.36, 0.0, 15.9], [-6.36, 1.83, 19.0], [-4.77, 0.92, 20.55], [-6.36, 1.83, 22.11], [-4.76, 0.91, 25.03], [-4.72, 2.71, 26.62], [-4.7, 0.88, 28.27], [-6.36, 3.68, 6.65], [-6.36, 0.01, 8.2], [-6.36, 3.68, 9.76], [-7.94, 2.75, 12.79], [-7.94, 4.59, 14.35], [-7.94, 2.75, 15.9], [-7.94, 4.59, 19.0], [-6.36, 3.67, 20.55], [-7.94, 4.59, 22.11], [-6.34, 3.66, 25.08], [-6.3, 0.01, 26.6], [-6.28, 3.68, 28.26], [-1.59, 0.93, 6.65], [-1.59, 2.76, 8.2], [-1.59, 0.93, 9.76], [-3.18, 0.0, 12.79], [-3.18, 1.83, 14.35], [-3.18, 0.0, 15.9], [-3.18, 1.83, 19.0], [-1.59, 0.92, 20.55], [-3.18, 1.83, 22.11], [-1.57, 0.88, 25.04], [-1.62, 2.7, 26.6], [-1.64, 0.82, 28.21], [-3.18, 3.68, 6.65], [-3.18, 0.01, 8.2], [-3.18, 3.68, 9.76], [-4.77, 2.75, 12.79], [-4.77, 4.59, 14.35], [-4.77, 2.75, 15.9], [-4.77, 4.59, 19.0], [-3.18, 3.67, 20.55], [-4.77, 4.59, 22.11], [-3.17, 3.63, 25.04], [-3.19, 5.46, 26.59], [-3.17, 3.69, 28.27], [-14.3, 0.93, 6.65], [-14.3, 2.76, 8.2], [-14.3, 0.93, 9.76], [-0.0, 0.0, 12.79], [-0.0, 1.83, 14.35], [-15.89, 0.0, 15.9], [-0.0, 1.83, 19.0], [-14.3, 0.92, 20.55], [-15.89, 1.83, 22.11], [-14.28, 0.91, 25.09], [-14.24, 2.76, 26.61], [-14.25, 0.93, 28.27], [-0.0, 3.68, 6.65], [-0.0, 0.01, 8.2], [-0.0, 3.68, 9.76], [-1.59, 2.75, 12.79], [-1.59, 4.59, 14.35], [-1.59, 2.75, 15.9], [-1.59, 4.59, 19.0], [-0.0, 3.67, 20.55], [-1.59, 4.59, 22.11], [-15.87, 3.63, 25.08], [-15.88, 5.48, 26.59], [-0.01, 3.59, 28.23], [-3.47, 5.42, 43.74], [-11.42, 2.86, 43.75], [-5.84, 4.08, 43.5], [-13.79, 4.2, 43.5], [-6.27, 1.36, 42.93], [-14.21, 1.41, 42.94], [-1.15, 1.29, 42.94], [-9.1, 1.48, 42.94], [-0.51, 4.1, 42.53], [-8.45, 4.18, 42.53], [-3.46, 2.75, 42.36], [-11.41, 0.02, 42.36], [-2.91, 0.07, 40.78], [-10.85, 2.71, 40.79], [-5.83, 4.33, 40.7], [-13.78, 3.95, 40.7], [-5.21, 1.62, 40.34], [-13.15, 1.16, 40.35], [-0.08, 1.53, 40.33], [-8.03, 1.25, 40.33], [-0.51, 4.33, 39.72], [-8.46, 3.95, 39.72], [-3.0, 2.95, 39.17], [-10.94, 5.33, 39.17], [-6.35, 2.8, 38.0], [-14.29, 5.48, 38.0], [-4.68, 0.19, 37.9], [-12.63, 2.58, 37.91], [-9.65, 2.59, 37.53], [-1.69, 0.19, 37.53], [-7.98, 5.48, 37.44], [-0.04, 2.81, 37.45], [-11.33, 5.33, 36.25], [-3.38, 2.92, 36.26], [-13.79, 3.93, 35.74], [-5.86, 4.34, 35.75], [-14.24, 1.24, 35.14], [-6.28, 1.54, 35.14], [-9.12, 1.18, 35.1], [-1.18, 1.58, 35.1], [-8.48, 3.97, 34.73], [-0.52, 4.28, 34.72], [-11.41, 2.71, 34.65], [-3.47, 0.04, 34.65], [-10.86, 0.06, 32.96], [-2.92, 2.69, 32.97], [-13.75, 4.27, 32.91], [-5.81, 4.0, 32.92], [-13.14, 1.59, 32.51], [-5.21, 1.18, 32.5], [-8.03, 1.52, 32.58], [-0.08, 1.24, 32.56], [-8.45, 4.32, 32.04], [-0.52, 3.94, 32.04], [-10.95, 2.93, 31.35], [-3.0, 5.33, 31.38], [-14.27, 2.76, 30.1], [-6.33, 0.01, 30.1], [-12.65, 0.07, 30.13], [-4.72, 2.67, 30.13], [-1.63, 2.62, 29.97], [-9.56, 0.13, 29.98], [-15.87, 5.42, 29.87], [-7.91, 2.82, 29.88]], "relaxed_positions_A": [[-11.12, 0.93, 6.65], [-11.12, 2.76, 8.2], [-11.12, 0.93, 9.76], [-12.71, 0.0, 12.79], [-12.71, 1.83, 14.35], [-12.71, 0.0, 15.9], [-12.71, 1.83, 19.0], [-11.12, 0.92, 20.55], [-12.71, 1.83, 22.11], [-11.13, 0.93, 25.18], [-11.14, 2.82, 26.68], [-11.15, 1.0, 28.32], [-12.71, 3.68, 6.65], [-12.71, 0.01, 8.2], [-12.71, 3.68, 9.76], [-14.3, 2.75, 12.79], [-14.3, 4.59, 14.35], [-14.3, 2.75, 15.9], [-14.3, 4.59, 19.0], [-12.71, 3.67, 20.55], [-14.3, 4.59, 22.11], [-12.73, 3.69, 25.13], [-12.72, 5.45, 26.72], [-12.63, 3.64, 28.44], [-7.95, 0.93, 6.65], [-7.95, 2.76, 8.2], [-7.95, 0.93, 9.76], [-9.53, 0.0, 12.79], [-9.53, 1.83, 14.35], [-9.53, 0.0, 15.9], [-9.53, 1.83, 19.0], [-7.94, 0.92, 20.55], [-9.53, 1.83, 22.11], [-7.95, 0.95, 25.18], [-7.94, 2.8, 26.69], [-7.92, 0.91, 28.35], [-9.53, 3.68, 6.65], [-9.54, 0.01, 8.2], [-9.53, 3.68, 9.76], [-11.12, 2.75, 12.79], [-11.12, 4.59, 14.35], [-11.12, 2.75, 15.9], [-11.12, 4.59, 19.0], [-9.53, 3.67, 20.55], [-11.12, 4.59, 22.11], [-9.51, 3.7, 25.14], [-9.53, 5.49, 26.7], [-9.62, 3.68, 28.37], [-4.77, 0.93, 6.65], [-4.77, 2.76, 8.2], [-4.77, 0.93, 9.76], [-6.36, 0.0, 12.79], [-6.36, 1.83, 14.35], [-6.36, 0.0, 15.9], [-6.36, 1.83, 19.0], [-4.77, 0.92, 20.55], [-6.36, 1.83, 22.11], [-4.78, 0.93, 25.11], [-4.75, 2.71, 26.69], [-4.72, 0.88, 28.35], [-6.36, 3.68, 6.65], [-6.36, 0.01, 8.2], [-6.36, 3.68, 9.76], [-7.94, 2.75, 12.79], [-7.94, 4.59, 14.35], [-7.94, 2.75, 15.9], [-7.94, 4.59, 19.0], [-6.36, 3.67, 20.55], [-7.94, 4.59, 22.11], [-6.33, 3.68, 25.17], [-6.33, 0.04, 26.68], [-6.27, 3.68, 28.36], [-1.59, 0.93, 6.65], [-1.59, 2.76, 8.2], [-1.59, 0.93, 9.76], [-3.18, 0.0, 12.79], [-3.18, 1.83, 14.35], [-3.18, 0.0, 15.9], [-3.18, 1.83, 19.0], [-1.59, 0.92, 20.55], [-3.18, 1.83, 22.11], [-1.56, 0.89, 25.14], [-1.59, 2.7, 26.69], [-1.66, 0.82, 28.28], [-3.18, 3.68, 6.65], [-3.18, 0.01, 8.2], [-3.18, 3.68, 9.76], [-4.77, 2.75, 12.79], [-4.77, 4.59, 14.35], [-4.77, 2.75, 15.9], [-4.77, 4.59, 19.0], [-3.18, 3.67, 20.55], [-4.77, 4.59, 22.11], [-3.17, 3.63, 25.16], [-3.21, 5.49, 26.66], [-3.19, 3.73, 28.41], [-14.3, 0.93, 6.65], [-14.3, 2.76, 8.2], [-14.3, 0.93, 9.76], [0.0, 0.0, 12.79], [0.0, 1.83, 14.35], [-15.89, 0.0, 15.9], [0.0, 1.83, 19.0], [-14.3, 0.92, 20.55], [-15.89, 1.83, 22.11], [-14.27, 0.92, 25.19], [-14.27, 2.79, 26.7], [-14.24, 0.93, 28.39], [-0.0, 3.68, 6.65], [-0.0, 0.01, 8.2], [-0.0, 3.68, 9.76], [-1.59, 2.75, 12.79], [-1.59, 4.59, 14.35], [-1.59, 2.75, 15.9], [-1.59, 4.59, 19.0], [0.0, 3.67, 20.55], [-1.59, 4.59, 22.11], [-15.89, 3.65, 25.18], [-15.86, 5.48, 26.69], [-0.0, 3.58, 28.37], [-3.48, 5.4, 43.84], [-11.43, 2.84, 43.85], [-5.86, 4.05, 43.6], [-13.8, 4.17, 43.61], [-6.28, 1.34, 43.04], [-14.22, 1.39, 43.04], [-1.16, 1.27, 43.05], [-9.11, 1.46, 43.04], [-0.52, 4.08, 42.64], [-8.46, 4.16, 42.63], [-3.47, 2.73, 42.46], [-11.42, -0.0, 42.46], [-2.92, 0.05, 40.89], [-10.86, 2.69, 40.89], [-5.84, 4.31, 40.8], [-13.79, 3.93, 40.81], [-5.22, 1.6, 40.45], [-13.16, 1.14, 40.45], [-0.09, 1.51, 40.44], [-8.04, 1.22, 40.43], [-0.52, 4.31, 39.83], [-8.47, 3.93, 39.82], [-3.01, 2.93, 39.27], [-10.95, 5.31, 39.27], [-6.36, 2.78, 38.1], [-14.3, 5.45, 38.1], [-4.69, 0.17, 38.01], [-12.64, 2.56, 38.01], [-9.66, 2.57, 37.63], [-1.7, 0.16, 37.63], [-7.99, 5.46, 37.55], [-0.05, 2.78, 37.55], [-11.34, 5.31, 36.35], [-3.39, 2.9, 36.36], [-13.8, 3.91, 35.84], [-5.87, 4.31, 35.85], [-14.25, 1.22, 35.24], [-6.29, 1.52, 35.24], [-9.13, 1.16, 35.2], [-1.19, 1.56, 35.2], [-8.49, 3.95, 34.83], [-0.53, 4.26, 34.83], [-11.42, 2.69, 34.75], [-3.48, 0.02, 34.75], [-10.87, 0.04, 33.09], [-2.92, 2.7, 33.1], [-13.76, 4.26, 33.02], [-5.81, 3.98, 33.01], [-13.17, 1.56, 32.61], [-5.21, 1.18, 32.61], [-8.03, 1.48, 32.67], [-0.11, 1.22, 32.67], [-8.45, 4.28, 32.13], [-0.5, 3.92, 32.12], [-10.96, 2.88, 31.47], [-3.0, 5.31, 31.48], [-14.31, 2.76, 30.21], [-6.35, 0.01, 30.2], [-12.66, 0.04, 30.23], [-4.74, 2.7, 30.22], [-1.65, 2.59, 30.05], [-9.58, 0.12, 30.07], [-15.88, 5.44, 29.95], [-7.91, 2.81, 29.95]], "largest_force_eV_per_A": 0.019}, "run_times": ["structure search with the learned potential PET-MAD and D3 (184 atoms): 554 s on 16 vCPUs (AMD EPYC).", "r²SCAN+rVV10 potentials and edges of a bulk crystal in our DFT code (3 atoms): 9 s on 16 vCPUs (AMD EPYC).", "HSE06 band edges of a bulk crystal in our DFT code (3 atoms): 17 s on 16 vCPUs (AMD EPYC).", "r²SCAN+rVV10 relaxation of a slab in our DFT code, 5 runs (64 to 184 atoms): 115 to 2,983 s each on 16 vCPUs (Intel Xeon).", "r²SCAN+rVV10 single point of a slab in our DFT code, 2 runs (184 atoms): 175 to 272 s each on 60 vCPUs (AMD EPYC, Intel Xeon).", "r²SCAN+rVV10 single point of a slab in our DFT code, 3 runs (64 to 120 atoms): 103 to 112 s each on 16 vCPUs (Intel Xeon)."]}